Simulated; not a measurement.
{"formula": "Na2Cm2Ti3O10", "space_group": "I4/mmm", "property": "altermagnetism and spin splitting", "method": {"name": "r²SCAN", "program": "dft", "known_error": "Its classing of a given order agreed with a second analysis for all 137 antiferromagnets in our tests, so it is as sure as the calculated order and structure."}, "notes": ["In the calculated order, spins are opposed in all of the Cm–Cm pairs at 3.81 Å and in none at 4.29 Å. The real crystal's pattern can be another.", "The values leave out spin–orbit coupling.", "The remaining notes are on the crystal's structure and ground state.", "Nearly all the compounds of Cm from which the hull is built are copies of like elements' compounds, so a missing competing phase is likelier than usual.", "The gap in r²SCAN is typically 20 to 30% too narrow, by our tests.", "With spin–orbit coupling a gap in r²SCAN is usually too narrow, so it needn't be nearer the real one than the gap without.", "r²SCAN can choose the wrong magnetic order, or give one to a crystal that really has none."], "caution": "The crystal's structure or ground state is in some doubt; see the notes after the results.", "structure": {"cell": {"a": 3.814, "c": 28.447}, "sites": [["Na", "4e", 0, 0, 0.2881], ["Cm", "4e", 0, 0, 0.4246], ["Ti", "2a", 0, 0, 0], ["Ti", "4e", 0, 0, 0.147], ["O", "4c", 0, 0.5, 0], ["O", "4e", 0, 0, 0.0676], ["O", "4e", 0, 0, 0.2082], ["O", "8g", 0, 0.5, 0.132]], "relaxed_in": "r²SCAN", "starting_structure": "a guess, made by putting other elements into another crystal's structure, with its cell estimated from like compounds, by learned potentials and a fit to DFT's volumes"}, "values": {"is_altermagnet": false, "largest_spin_moment_within_a_sphere_μB": 6.56}, "ground_state": {"method": "r²SCAN", "program": "dft", "energy_above_hull_meV_per_atom": 37, "magnetic_order": "antiferromagnetic"}, "notes_on_the_results": {"notes": ["It isn't an altermagnet, since a translation takes one spin's atoms to the other's, which makes the two spins' bands the same at every k-point. None of the orders that were searched is one.", "The remaining notes are on the crystal's structure and ground state.", "The ground state's band edges weren't searched for again with spin–orbit coupling, so its gap with that may be too wide."]}}